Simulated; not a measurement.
{"formula": "Ba2HfTe2S2", "space_group": "I4/mmm", "property": "Seebeck coefficient against doping and temperature", "of": {"carriers": "electrons"}, "method": {"name": "Boltzmann equation at a constant relaxation time, on r²SCAN's bands with spin–orbit coupling and without rVV10", "program": "The DFT code and BoltzTraP2 26.3.1", "known_error": "In our tests on 18 doped crystals with gaps under 1 eV in r²SCAN, it missed 76 measured coefficients by 24 μV/K in the median, and nine in ten by under 100. Our checks add no k-points between the lines that a note describes, so a value can occasionally be off by several times what they show, above all where many bands cross near an edge, as in a supercell."}, "notes": ["Each mass is that of one parabolic band with as many electrons and the same conductivity or Seebeck coefficient. Those are of the electrons alone, and count the undoped crystal's own among them.", "While one sign of carrier conducts, the coefficient depends on how the relaxation time changes with energy, and not on its length. The second set of values has scattering in proportion to the density of states, which in doped crystals missed measurements by more, nearly always falling short, and sometimes had the wrong sign.", "The highest power factor is sought among the dopings of 10¹⁷ to 10²¹ per cm³ that give the coefficient the carriers' own sign, and leave the Fermi level within 0.5 eV of the gap.", "Doping only moves the Fermi level in the static crystal's bands, which is crude at 10²¹ per cm³. Phonon drag and polarons are left out, and whether the crystal can be so doped or so heated isn't calculated.", "The remaining notes are on the crystal's structure and ground state.", "The ground state's two gaps alone don't show whether spin–orbit coupling has inverted the bands.", "With spin–orbit coupling a gap in r²SCAN+rVV10 is usually too narrow, unless the bands are inverted, so it needn't be nearer the real one than the gap without."], "caution": "Some of these results are doubtful; see the notes after them.", "structure": {"cell": {"a": 4.995, "c": 17.385}, "sites": [["Ba", "4e", 0, 0, 0.3689], ["Hf", "2a", 0, 0, 0], ["Te", "4e", 0, 0, 0.1674], ["S", "4c", 0, 0.5, 0]], "relaxed_in": "r²SCAN+rVV10", "starting_structure": "a guess, made by putting other elements into another crystal's structure, and relaxing or resizing it with learned potentials"}, "values": {"net_doping_per_cm3": [1e+18, 1e+19, 1e+20, 1e+21], "seebeck_coefficient_microvolt_per_K": {"300 K": [-438, -248, -67, null], "600 K": [-135, -267, -116, null], "900 K": [-86, -153, -145, null]}, "seebeck_coefficient_with_scattering_by_density_of_states_microvolt_per_K": {"300 K": [-420, -242, -62, null], "600 K": [-108, -251, -107, null], "900 K": [-132, -175, -134, null]}, "seebeck_coefficient_by_axis_microvolt_per_K": {"a": {"300 K": [-442, -248, -67, null], "600 K": [-241, -284, -116, null], "900 K": [-172, -210, -147, null]}, "c": {"300 K": [680, -41, null, null], "600 K": [423, 522, 547, null], "900 K": [364, 394, 518, null]}}, "conductivity_over_relaxation_time_1e18_per_ohm_m_s": {"300 K": [0.093, 0.91, 8.6, null], "600 K": [0.44, 0.98, 8.3, null], "900 K": [1.6, 1.9, 8.1, null]}, "conductivity_over_relaxation_time_by_axis_1e18_per_ohm_m_s": {"a": {"300 K": [0.14, 1.4, 13, null], "600 K": [0.55, 1.4, 12, null], "900 K": [2.0, 2.6, 12, null]}, "c": {"300 K": [0.00097, 0.00082, 0.0012, null], "600 K": [0.21, 0.063, 0.0037, null], "900 K": [0.78, 0.54, 0.062, null]}}, "undoped_seebeck_coefficient_microvolt_per_K": {"300 K": -108, "600 K": -83, "900 K": -77}, "undoped_seebeck_coefficient_with_scattering_by_density_of_states_microvolt_per_K": {"300 K": 142, "600 K": -61, "900 K": -125}, "undoped_seebeck_coefficient_by_axis_microvolt_per_K": {"a": {"300 K": -320, "600 K": -205, "900 K": -166}, "c": {"300 K": 578, "600 K": 408, "900 K": 361}}, "undoped_conductivity_over_relaxation_time_1e18_per_ohm_m_s": {"300 K": 0.014, "600 K": 0.41, "900 K": 1.6}, "undoped_conductivity_over_relaxation_time_by_axis_1e18_per_ohm_m_s": {"a": {"300 K": 0.017, "600 K": 0.5, "900 K": 2.0}, "c": {"300 K": 0.01, "600 K": 0.25, "900 K": 0.81}}, "undoped_carriers_of_each_sign_per_cm3": {"300 K": 8.8e+16, "600 K": 2.8e+18, "900 K": 1.2e+19}, "fermi_level_above_the_conduction_band_bottom_eV": {"300 K": [-0.08, -0.01, 0.11, null], "600 K": [-0.13, -0.07, 0.1, null], "900 K": [-0.13, -0.1, 0.08, null]}, "conductivity_mass_in_electron_masses": {"300 K": [0.31, 0.31, 0.33, null], "600 K": [0.32, 0.32, 0.34, null], "900 K": [0.34, 0.34, 0.35, null]}, "seebeck_mass_in_electron_masses": {"300 K": [0.69, 0.67, 0.5, null], "600 K": [0.55, 0.55, 0.47, null], "900 K": [0.48, 0.48, 0.44, null]}, "highest_power_factor_over_relaxation_time_1e10_W_per_m_K2_s": {"300 K": 6.6, "600 K": 13, "900 K": 17}, "doping_at_that_power_factor_per_cm3": {"300 K": 3e+19, "600 K": 5e+19, "900 K": 1e+20}, "seebeck_coefficient_at_that_power_factor_microvolt_per_K": {"300 K": -171, "600 K": -164, "900 K": -148}, "gap_of_these_bands_eV": 0.25}, "ground_state": {"method": "r²SCAN+rVV10", "program": "dft", "energy_above_hull_meV_per_atom": 0, "magnetic_order": "none"}, "notes_on_the_results": {"notes": ["The undoped crystal's own electrons and holes change the coefficient by 10 μV/K or more up to 10¹⁹ per cm³ at 600 K and up to 10¹⁹ at 900 K, and the second set's often at heavier doping and lower temperature too. Those values hang on the gap, and on giving electrons and holes the same relaxation time. r²SCAN usually makes a gap too narrow. HSE06 gives these bands a gap of 0.56 eV.", "The bands have a gap of 0.25 eV, against a gap of 0.46 eV without spin–orbit coupling.", "Within 0.3 eV of their bottom, the conduction bands have minima at Γ (one valley).", "The sums count the calculated bands' states within 1.2 eV of the band edges, with BoltzTraP2's limit on the Fermi function's argument (fd._FD_XMAX) set to 60. For the second set, our script finds the mean squared velocity at each energy in bins of 0.005 meV, on up to eight randomly shifted k-meshes.", "BoltzTraP2 interpolated the bands from 199 k-points that symmetry leaves distinct, and misses further points near the edges by about 1 meV. The crystal's lattice planes lie up to 8.7 Å apart, so each k-point near a band edge was put on a line of 12 across the zone, at right angles to those planes. As a check, the sums were repeated with lines of half as many, and with a Fourier series that is smoother from one line to the next, and on a coarser mesh of the interpolated bands, each time with other random shifts. That changes the given tables of Seebeck coefficients and conductivities by 5% or less, with a coefficient's size taken as at least 86 μV/K and at most 500. Any that it changes by over 5%, or doesn't give, is null, as is an axis's coefficient wherever its conductivity is. So is any mass or power factor that rests on one, or itself changes by over 10%, or whose best doping isn't settled.", "The undoped values hang on the gap, and the coefficient above all on the assumption that electrons and holes have the same relaxation time. At 300 K the two sets disagree even in its sign, so the bands alone don't settle it. At 300 K they hold only for a perfect crystal, since a real one's defects can outnumber so few carriers.", "A Seebeck coefficient is also null where the Fermi level would lie over 0.5 eV beyond the gap, which wasn't calculated.", "The values without an axis are for grains of all orientations side by side. It can conduct under 5% as well along c as it does at best, so the coefficient there is of little use, and a few carriers of the other sign can set it.", "The remaining notes are on the crystal's structure and ground state.", "In r²SCAN+rVV10, a gap as narrow as this crystal's is often half the real one, or less."]}, "run_times": {"this_property": ["r²SCAN single point, 2 runs (7 atoms): 7 s (75 k-points) and 16 s (243 k-points) on 4 vCPUs (AMD EPYC).", "r²SCAN single point with band energies, 2 runs (7 atoms, 100 k-points): 10 s (bands at 3 k-points) and 16 s (bands at 60 k-points) on 4 vCPUs (AMD EPYC).", "r²SCAN+SOC single point with band energies, 3 runs (7 atoms, 100 k-points): from 17 s (bands at 56 k-points) to 22 s (bands at 52 k-points) on 16 vCPUs (Intel Xeon), summing to 59 s.", "r²SCAN+SOC single point with band energies (7 atoms, 100 k-points, bands at 95 k-points): 79 s on 4 vCPUs (Intel Xeon).", "BoltzTraP2, band interpolation and Boltzmann transport, 4 runs (7 atoms, 7 bands): from 8 s to 23 s (both of those: 199 irreducible k-points) on 4 vCPUs (AMD EPYC), summing to 53 s.", "BoltzTraP2, band interpolation and search for valleys (7 atoms, 7 bands, 110 irreducible k-points): 3 s on 4 vCPUs (AMD EPYC).", "Together these used 28 vCPU-minutes."]}}